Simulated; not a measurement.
{"film": "amorphous In–Sn oxide (In:Sn = 5:1)", "defect": "one H in an oxygen vacancy", "series": "Single H atoms in oxygen vacancies in amorphous In–Sn oxide (In:Sn = 5:1), from site to site", "method": "Plane-wave PAW DFT in our DFT code, at the one k-point (¼, ¼, ¼) and at the film's own fixed lattice. r²SCAN found the structures, with the middle of a smooth cutoff at 330 eV in the searches and then at 540 eV. HSE06, DD-PBE0 and HISS are single points at those structures, at 510 eV. DD-PBE0 has 1/ε∞ = 0.242 of exact exchange, by the film's calculated ε∞, and HISS is a double range-separated hybrid. An even number of electrons was relaxed without spin, and then tested for a lower magnetic state in r²SCAN, but in the hybrids only at saddles with a narrow gap. \"HSE06, relaxed\" is no single point, but has each structure converged again in HSE06. At each charge DFT relaxed starting structures about the site, and for a full shell that stayed there a learned potential proposed more. The lowest form at the site was taken, which needn't be the lowest in the cell. Where hops were searched, it then settled, step by step, into any lower minimum that it reaches with its electrons kept, either over less than 0.2 eV or, if that minimum is no hop away, by a way no higher than its lowest hop. Values are for the settled form unless they say otherwise. Only forms with the H on metal were searched, and a hydroxyl beside trapped electrons may lie lower, as one did by 1.1 eV in r²SCAN in a cell of amorphous SnO₂. Further electrons count as the defect's if a metal within 4.2 Å of the H has a good share of them, so their trap may be a new bond beside it. Some starts at −1 moved metals, an O or the H by 1 to 3 Å to make room for one, and how fast such a form arises is unknown. The learned potential followed up only the first round of those starts, and only where that gave a new or lower form. A hop moves an O or H by over 1.5 Å to another site, or changes what an H is bonded to. It keeps any trapped electrons at every minimum and saddle on its way, and in r²SCAN has a barrier back of at least 0.15 eV. Its barrier is r²SCAN's highest saddle over the start, with no zero-point energy or correction for images. Where it has several, those within 0.1 eV of that one were tested too, and some lower ones, as where its prefactor is large. Its rate adds the waiting time over any of them that lengthens the wait by a quarter or more in some method. An untested one may still be the slowest. A rate is along that one way, and counts no time in any minimum but the start. A hop's end may fall further. A single hop may be undone, so these aren't the activation energies of diffusion. Climbing-image nudged elastic bands (NEBs) ran towards the likeliest neighbouring minima. A saddle was sought at each hump, and any that converged was relaxed down both sides, until saddles, or NEBs with no hump, joined the two ends, or a few rounds had run. The lowest hops found are given, with each sort of end in turn. Rates are from harmonic transition-state theory with quantum modes and no thermal expansion, times Skodje and Truhlar's tunnelling factor for a parabolic barrier. A prefactor is one saddle's rate divided by exp(−barrier/kT), so it includes the zero-point energy, which the barrier leaves out. Every method's rate has r²SCAN's prefactor, in which any other mode within 15 cm⁻¹ of zero counts as 15. The modes are the whole cell's, at the lower cutoff. Structures and charges are r²SCAN's. A metal counts as bonded to O and to H within 2.65 and 2.45 Å for In and 2.6 and 2.35 Å for Sn. A bond to O is broken or made if it passes that by 0.15 Å on both sides. Coordinates are in Å from the O, the vacant site, the H or the middle of two H.", "film's_making": "The film is modelled by 6 cubic and periodic cells of 155 atoms, with no surface and no hydrogen of their own. They're fully oxidised (In at +3, Sn at +4), so no cation dopes them, and they have no carriers. A learned potential cooled each from a melt, at 30 K/ps from 1,900 to 700 K, at no pressure. Its cations began mixed at random, and cells so small can't show whether they would separate. 3 more of this film's cells were dropped for beginning to crystallise. r²SCAN relaxed the cells to zero pressure, though a cube keeps a shear stress, mostly of 1 to 2 GPa, and aged them: it put a vacancy (neutral, and +2) or a proton at each O, or a hydride beside each metal atom, relaxed, undid that and relaxed again, and kept forms that were over 0.04 eV lower with no O–O or metal–metal bond. A wider search can still find lower ones. A sputtered or ALD film isn't made so, and its structure may differ.", "known_errors": "A random sample of defects was repeated, across some tens of amorphous oxides of In or Sn with various other cations. At the same structures, 55 r²SCAN barriers differed in VASP by 0.04 eV (root mean square; 5% of their mean). Against the RPA at the same structures, 227 barriers differed by 14% of their mean in r²SCAN, 8% in HSE06, 7% in DD-PBE0 and 18% in HISS (root mean squares). On average r²SCAN's were 7% lower, and HISS's 7% higher. The following tests are of the same methods in amorphous In–Ga–Zn oxides, and not in this film. At 34 sites r²SCAN's search was repeated with twice the effort and another seed. Of their 50 lowest barriers, 37 stayed within 0.05 eV. The rest moved by a median of 24%, and three several-fold, mostly as the defect began in another form. At the full cutoff and with opposite finite differences, 12 hops' r²SCAN prefactors moved by 0.08 of a decade (root mean square; 20%), but the harmonic approximation itself wasn't tested. Converged again in cells eight times as large, in r²SCAN at the lower cutoff, 61 barriers moved by 0.10 eV (root mean square; 12% of their mean), and most where the defect rearranges the film widely. Nine more had saddles whose filled level lay over r²SCAN's conduction edge or within 0.3 eV of it, and at least four of those ionised. Even with their electrons kept at the defect, the nine fell by 25% on average (17% in HSE06 at those structures), and two by over 75%.", "lab_check": "Nothing that this method gives for defects in this film has been checked against measurements. Against six measured amorphous oxides with Sn or Mg, HSE06's gaps were on average 31% too narrow, and HISS's and DD-PBE0's 12 and 15% off (root mean squares). What follows is of the same method in oxides of In, Ga and Zn alone. We found no measured barrier or rate that is known to be this defect's, so these values are unchecked. Models of films' anneals and transistors' drift that were built on like calculations have missed their tests against measurements.", "cell": {"atoms": "In50 Sn10 O95", "side_Å": 12.59, "film's_density_g/cm³": 6.92}, "site": "cell 2, site 140 (In3), an O that was chosen at random, apart from its cell's others", "charges": [{"charge": "+1", "start": {"vacant_O_site_in_the_perfect_film": {"its_metals_(and_how_many_O_each_has)": "In at 2.04 Å (6 O), In at 2.14 Å (6 O), In at 2.38 Å (6 O)", "Bader_charge_e": -1.28, "electron's_potential_energy_over_the_mean_at_O_eV": 0.9}, "hydrogen_is": "H on metal", "hydrogen": [{"nearest_O_Å": 2.485, "its_metals": "In at 1.81 Å (5 O), In at 2.13 Å (5 O)", "Bader_charge_e": -0.43}]}, "search": "36 relaxations at neighbouring places, 7 NEBs and 9 saddles", "ionising": "It can give electrons to the conduction band, as it becomes a hydroxyl. In r²SCAN the lowest such way found has its top 0.86 eV over the start. That is only an upper bound, and has no rate, since the band lies well over its true edge at this k-point. That way is lower than any hop that was found at this charge, so in r²SCAN it would probably ionise first.", "hops": [{"hop": "from H on metal to a hydroxyl", "saddles_on_the_way": 1, "H_moves_Å": [2.12], "film's_change": {"furthest_move": "O by 0.37 Å", "bonds_broken": "1 In–O"}, "saddle": {"its_unstable_mode_moves_most": "H", "hydrogen": [{"nearest_O_Å": 1.506, "its_metals": "In at 1.77 Å (4 O), In at 2.41 Å (5 O)", "Bader_charge_e": -0.03}], "atoms_within_3.5_Å_of_the_moving_H_xyz": "H 0.00 0.00 0.00; O 0.19 -1.21 -0.88; In 0.37 0.22 1.71; In -0.88 0.03 -2.25; O -2.01 1.30 -0.85; O 2.39 -0.82 1.20; O -0.05 -2.00 1.97; In 2.28 -1.75 -0.86; In -2.63 0.90 1.17; In -0.50 -3.03 0.05; O -1.59 0.18 2.79; O 2.85 -0.02 -1.84", "imaginary_wavenumber_cm⁻¹": 1071}, "end": {"hydrogen_is": "a hydroxyl", "hydrogen": [{"nearest_O_Å": 0.981, "next_O_Å": 2.6, "between_those_O_Å": 2.98, "nearest_O's_metals": "In at 2.24 Å (5 O), In at 2.26 Å (6 O), In at 2.27 Å (6 O)", "Bader_charge_e": 0.48}], "trapped_electrons": {"of_the_highest_filled_level": "In with 4 O has 18% (and gains 0.64 e)"}}, "end_over_the_start_eV": {"r²SCAN": 0.38, "HSE06": 0.37, "DD-PBE0": 0.41, "HISS": 0.72, "HSE06, relaxed": 0.34}, "barrier_eV": {"r²SCAN": 1.21, "HSE06": 1.2, "DD-PBE0": 1.21, "HISS": 1.32, "HSE06, relaxed": 1.19}, "barrier's_range_across_methods": {"eV": 0.13, "percent_of_their_mean": 11}, "zero-point_change_eV": -0.04, "rates": {"100 °C": {"prefactor_THz": 83.0, "log10_of_the_rate_per_second": {"r²SCAN": -2.5, "HSE06": -2.3, "DD-PBE0": -2.4, "HISS": -3.9, "HSE06, relaxed": -2.2}, "range_in_decades": 1.8, "H's_rate_over_D's": 2.5}, "250 °C": {"prefactor_THz": 47.0, "log10_of_the_rate_per_second": {"r²SCAN": 2.0, "HSE06": 2.1, "DD-PBE0": 2.0, "HISS": 0.9, "HSE06, relaxed": 2.2}, "range_in_decades": 1.3, "H's_rate_over_D's": 1.8}, "400 °C": {"prefactor_THz": 38.0, "log10_of_the_rate_per_second": {"r²SCAN": 4.5, "HSE06": 4.6, "DD-PBE0": 4.5, "HISS": 3.7, "HSE06, relaxed": 4.7}, "range_in_decades": 1.0, "H's_rate_over_D's": 1.6}}, "notes": ["At the end, in r²SCAN and HSE06, the highest filled level lies over the conduction edge or within 0.3 eV of it, so in a larger cell the band may take its electrons."]}, {"hop": "H moves among the metals", "saddles_on_the_way": 1, "H_moves_Å": [3.79], "film's_change": {"furthest_move": "O by 0.85 Å", "move_over_0.5_Å": "5 O and 1 In", "bonds_broken": "2 In–O", "bonds_made": "5 In–O"}, "saddle": {"its_unstable_mode_moves_most": "H", "hydrogen": [{"nearest_O_Å": 2.152, "its_metals": "In at 1.74 Å (5 O), In at 2.40 Å (5 O)", "Bader_charge_e": -0.37}], "atoms_within_3.5_Å_of_the_moving_H_xyz": "H 0.00 0.00 0.00; In -1.67 -0.50 0.06; O 2.01 -0.68 0.36; O 1.30 0.94 -1.76; In 1.86 1.49 0.24; In 1.40 -1.17 -1.69; O -0.82 -1.67 1.81; O -1.99 1.39 -0.97; O 0.20 2.76 0.52; O -1.35 -1.95 -1.57; In 1.30 -2.33 1.35; O 1.57 1.42 2.50; O -2.83 0.78 1.47; O 1.14 -3.21 -0.72", "imaginary_wavenumber_cm⁻¹": 180}, "end": {"hydrogen_is": "H on metal", "hydrogen": [{"nearest_O_Å": 2.387, "its_metals": "In at 1.80 Å (5 O), In at 1.85 Å (5 O)", "Bader_charge_e": -0.41}]}, "end_over_the_start_eV": {"r²SCAN": 1.04, "HSE06": 1.07, "DD-PBE0": 1.07, "HISS": 1.11, "HSE06, relaxed": 1.09}, "barrier_eV": {"r²SCAN": 1.44, "HSE06": 1.45, "DD-PBE0": 1.46, "HISS": 1.54, "HSE06, relaxed": 1.44}, "barrier's_range_across_methods": {"eV": 0.1, "percent_of_their_mean": 7}, "zero-point_change_eV": -0.01, "rates": {"100 °C": {"prefactor_THz": 4.6, "log10_of_the_rate_per_second": {"r²SCAN": -6.8, "HSE06": -7.0, "DD-PBE0": -7.1, "HISS": -8.2, "HSE06, relaxed": -6.8}, "range_in_decades": 1.4, "H's_rate_over_D's": 1.2}, "250 °C": {"prefactor_THz": 4.9, "log10_of_the_rate_per_second": {"r²SCAN": -1.2, "HSE06": -1.3, "DD-PBE0": -1.4, "HISS": -2.2, "HSE06, relaxed": -1.2}, "range_in_decades": 1.0, "H's_rate_over_D's": 1.2}, "400 °C": {"prefactor_THz": 5.1, "log10_of_the_rate_per_second": {"r²SCAN": 1.9, "HSE06": 1.8, "DD-PBE0": 1.8, "HISS": 1.2, "HSE06, relaxed": 1.9}, "range_in_decades": 0.8, "H's_rate_over_D's": 1.2}}}]}], "note_on_the_runs": "A run of rough relaxations has up to four, with the time of all and the steps of the longest.", "run_times": ["rough r²SCAN relaxations of a search, in our DFT code, 9 runs (155 atoms): 446 to 1,213 s each on 4 vCPUs (AMD EPYC, Intel Xeon).", "rough r²SCAN bands, with their saddles and descents, in our DFT code, 7 runs (155 atoms): 562 to 3,865 s each on 4 vCPUs (AMD EPYC, Intel Xeon).", "r²SCAN saddle search and single point, in our DFT code, 3 runs (155 atoms): 164 to 681 s each on 8 vCPUs (AMD EPYC, Intel Xeon).", "single points in HSE06, DD-PBE0, HISS, with the search for lower states, in our DFT code, 4 runs (155 atoms): 36 to 91 s each on one H100.", "HSE06 saddle search and single point, in our DFT code, 2 runs (155 atoms): 27 to 34 s each on one H100.", "r²SCAN relaxation and single point, in our DFT code, 2 runs (155 atoms): 475 to 1,117 s each on 8 vCPUs (Intel Xeon).", "HSE06 relaxation and single point, in our DFT code, 2 runs (155 atoms): 20 to 22 s each on one H100.", "the whole cell's rough r²SCAN force constants, by finite differences, in our DFT code, 3 runs (155 atoms): 146 to 172 s each on one H100."]}